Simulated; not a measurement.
{"reaction": "Nb((CH3)3CN)(N(CH3)2)3 + N2H4 → Nb((CH3)3CNH)(N(CH3)2)3(NH2NH)", "what": "Addition in the gas: the H–NH2NH bond of N2H4 adds across Nb=(CH3)3CN, with NH2NH going to Nb.", "abbreviations": {"(CH3)3CN": "tert-butylimido, bound by N"}, "about": "One reaction of two uncharged molecules in the gas. The first is a precursor for atomic layer or chemical vapour deposition, a fragment of one or the product of its earlier exchanges, and the other a co-reactant, etchant, by-product or radical that it may meet. Such reactions run where doses overlap, and are only analogues of those on a surface. The reaction was listed by rule, so the same pair may react faster in another way, and its molecules may never have been made. Each is taken as a monomer, though some, such as BH3 and many of Al's, dimerise. Formulas show which atoms are joined, and no multiple bonds.", "method": {"program": "PySCF 2.15.1, in Gaussian basis sets with density fitting. Elements beyond Kr have scalar-relativistic core potentials, and lighter ones no relativity.", "search": "The learned potential OrbMol-v2 searched each molecule's shapes, conformers and spins. It sought the path from random guesses with the bonds half made, and by drawing the free molecules together, and followed each saddle down on both sides. Isomers of one complex are taken to interconvert freely.", "structures": "The lowest few forms of each molecule and the lowest path's saddles were relaxed in ωB97X-D3(BJ), in def2-TZVP with def2-SVP on C and H. So were that path's intermediates, and the reactants' complex and the deepest one where the potential binds them by over 34 kJ/mol, in one whole spin. That functional also gave the harmonic vibrations (by finite differences), the dipoles, the Mayer bond orders and the Hirshfeld charges, whose free atoms are spherical, spin-restricted Hartree–Fock ones.", "energies": "Single points on those structures in def2-TZVPD, with no counterpoise correction. ωB97M-V is the main method, and each molecule has the spin that is lowest in it. Open shells are unrestricted, and so is a singlet saddle, pair's complex or molecule with a partly filled d shell, where ωB97X-D3(BJ) finds that lower. Those states were tested for stability only in that functional, from which the others start. The d⁰ molecules of Cr, Ru and Os were tested too, unless a doubt says otherwise, but are taken as open shells only where all four functionals prefer that by 8 kJ/mol or more, since exact exchange favours it. Other singlet molecules are restricted and untested. r²SCAN has no exact exchange, and usually puts barriers too low. Spin–orbit coupling is left out, but for the levels of free O, OH and halogen atoms, which are from separate first-order PBE0 runs in our DFT code.", "thermal_terms": "Ideal gases at 1 bar, of rigid rotors with unscaled harmonic vibrations, each in one conformer. The entropy of modes under about 100 cm⁻¹ is damped by Grimme's formula. All the methods share these terms.", "rates": "Transition-state theory from the free reactants over each saddle, with Eckart's tunnelling. That is in series with their meeting, as hard spheres 5 Å across, and with the products' parting, by detailed balance with such a meeting (or for a single product, with its falling apart at kT/h). They're forward rates, in the limit of high pressure, with any complex in a steady state. An error of 10 kJ/mol changes one eightfold at 300 °C. The shared entropies' error can be tenfold too, and isn't in the spread."}, "known_errors": ["Against measurements on small molecules, ωB97M-V missed three of our five marks. Its reaction enthalpies are off by 7 kJ/mol on average (8%) in 27 cases with no transition metal, which passed, and by 20 (24%) in 14 with one, which missed. Its 16 rates of abstraction are off threefold on average, which passed. Its 12 other rates are off twentyfold, and their changes between like cases by 106%, which missed. The worst are its only two of transition metals: Ti(NMe2)4 with NH3 is ten million times too slow, for no known reason, and Fe(CO)4 with H2, which changes spin, 20,000 times too fast. Its 20 activation energies are off by 7 kJ/mol (42%), which missed. In that order CCSD(T), which lacks that Ti case, is off by 6%, 16%, elevenfold, eightfold and 21%. Four more cases have no calculated rate. Nearly all the rates are of silanes and germanes, and none is of Mo, W, Ru, Rh or Ir, nor of an exchange between centres, a silylation, an addition to an oxo or a transfer of O.", "In 47 random cases with a rate, most of them small, a separate search from other random starts gave one over ten times higher in 1 (2%), by 300,000 times, and over ten times lower in 2.", "DFT refines only the potential's lowest saddle for a stage, unless that fails. "], "molecules": {"Nb((CH3)3CN)(N(CH3)2)3": {"spin": "singlet", "charges_e": ["Nb +0.78"], "dipole_D": 0.88, "symmetry_number": 3}, "N2H4": {"spin": "singlet", "reacting_bonds": ["H–N 1.02 Å, order 0.99"], "dipole_D": 2.04, "symmetry_number": 2}, "Nb((CH3)3CNH)(N(CH3)2)3(NH2NH)": {"spin": "singlet", "reacting_bonds": ["Nb–N 2.09 Å, order 0.92; summed over that group's 2 donor atoms, 1.32", "H–N 1.01 Å, order 0.93"], "charges_e": ["Nb +0.82"], "dipole_D": 2.11, "symmetry_number": 1}}, "the_parted_bond_in_the_product": "H–N 2.31 Å, order 0.00", "reaction_enthalpy_at_298_K_kJ_mol": {"ωB97M-V": -37.0, "PW6B95-D3(BJ)": -34.4, "PBE0-D3(BJ)": -32.9, "r²SCAN-D4": -46.8, "range": "13.9 kJ/mol, 37% of their mean size", "signs": "agree"}, "of_which_zero_point_kJ_mol": 8.9, "reaction_entropy_at_298_K_J_mol_K": -198.4, "ωB97M-V_reaction_free_energy_at_1_bar_kJ_mol": {"100 °C": 36.5, "200 °C": 55.3, "300 °C": 73.7, "400 °C": 91.7}, "paths": [{"whole_spin": "singlet", "tries": 224, "path": "The lowest found. A lower one may exist.", "stages": [{"saddle_between": "the reactants' complex and the product, by descents on the potential, whose saddle is like this one", "imaginary_mode_cm-1": "1538i", "enthalpy_over_the_free_reactants_at_298_K_kJ_mol": {"ωB97M-V": 70.4, "PW6B95-D3(BJ)": 75.6, "PBE0-D3(BJ)": 63.2, "r²SCAN-D4": 52.8, "range": "22.8 kJ/mol, 35% of their mean size", "signs": "agree"}, "of_which_zero_point_kJ_mol": -7.0, "entropy_at_298_K_J_mol_K": -172.4, "parting": ["H–N 1.38 Å, order 0.38"], "forming": ["Nb–N 2.32 Å, order 0.56; summed over that group's 2 donor atoms, 0.62", "H–N 1.23 Å, order 0.45"], "other_bonds_between_the_two": ["Nb–H 2.13 Å, order 0.17"], "charge_on_the_first_reactants_atoms_e": 0.16, "structure_Å": "Nb 0.00 0.00 0.00; C -0.37 2.97 -2.07; H -0.27 3.90 -2.66; H -0.43 3.23 -1.01; H -1.32 2.49 -2.36; C 0.80 2.02 -2.33; C 0.87 1.67 -3.83; H -0.06 1.18 -4.15; H 1.71 0.98 -4.02; H 1.02 2.57 -4.44; C 2.11 2.68 -1.88; H 2.07 2.92 -0.81; H 2.30 3.61 -2.44; H 2.96 2.00 -2.05; N 0.62 0.79 -1.58; C -2.73 -0.74 -1.25; H -3.06 -1.74 -1.58; H -2.26 -0.23 -2.10; H -3.63 -0.17 -0.96; N -1.79 -0.82 -0.15; C -2.32 -1.54 1.00; H -1.56 -1.59 1.80; H -3.21 -1.05 1.42; H -2.59 -2.58 0.74; C 1.16 -0.74 2.68; H 0.12 -0.46 2.92; H 1.30 -1.80 2.95; H 1.82 -0.14 3.33; N 1.44 -0.49 1.28; C 2.83 -0.73 0.94; H 3.02 -0.48 -0.11; H 3.50 -0.12 1.56; H 3.11 -1.79 1.09; C -2.00 2.07 1.19; H -2.31 2.18 2.25; H -2.70 1.38 0.69; H -2.11 3.06 0.71; N -0.64 1.57 1.09; C 0.28 2.46 1.77; H 0.28 3.47 1.31; H 0.00 2.58 2.84; H 1.31 2.06 1.72; N 0.08 -2.47 -2.21; H -0.09 -1.98 -3.08; H -0.82 -2.57 -1.76; N 0.91 -1.64 -1.37; H 1.69 -2.21 -1.08; H 1.04 -0.35 -1.83"}], "lowest_complexes_found": [{"what": "the reactants' complex", "enthalpy_over_the_free_reactants_at_298_K_kJ_mol": {"ωB97M-V": -37.2, "PW6B95-D3(BJ)": -32.1, "PBE0-D3(BJ)": -35.6, "r²SCAN-D4": -38.3, "range": "6.2 kJ/mol, 17% of their mean size", "signs": "agree"}, "entropy_at_298_K_J_mol_K": -162.3, "parting": ["H–N 1.01 Å, order 0.94"], "forming": ["Nb–N 2.46 Å, order 0.31; summed over that group's 2 donor atoms, 0.35", "H–N 2.86 Å, order 0.00"], "charge_on_the_first_reactants_atoms_e": -0.15}]}], "rates": {"°C": [100, 200, 300, 400], "log10_rate_constant_cm3_per_molecule_and_s": {"ωB97M-V": [-24.5, -22.5, -21.2, -20.1], "PW6B95-D3(BJ)": [-25.2, -23.1, -21.6, -20.6], "PBE0-D3(BJ)": [-23.5, -21.8, -20.5, -19.6], "r²SCAN-D4": [-22.0, -20.6, -19.6, -18.8], "range": [3.2, 2.5, 2.0, 1.8]}, "ωB97M-V_log10_chance_per_collision": [-15.1, -13.2, -11.9, -10.9], "ωB97M-V_limited_at_300_°C_by": "a saddle", "ωB97M-V_tunnelling_factor_at_the_highest_saddle": [6.7, 2.9, 2.0, 1.6]}, "doubts": ["A single product has to lose its energy in collisions, so at a reactor's low pressure the rate can be far lower, or the product may fall apart in another way."], "run_times": ["search over shapes, conformers and spins, with the learned potential OrbMol-v2, 2 runs (42 to 48 atoms): 233 to 327 s each on 16 vCPUs (AMD EPYC, Intel Xeon).", "ωB97X-D3(BJ) relaxations and vibrations, and single points in four functionals, in PySCF, 2 runs (42 to 48 atoms): 8,097 to 13,036 s each on 32 vCPUs (AMD EPYC, Intel Xeon).", "search over shapes, conformers and spins, with the learned potential OrbMol-v2 (6 atoms): 16 s on 4 vCPUs (AMD EPYC).", "ωB97X-D3(BJ) relaxations and vibrations, and single points in four functionals, in PySCF (6 atoms): 35 s on 4 vCPUs (AMD EPYC).", "search for a reaction's path, with the learned potential OrbMol-v2 (48 atoms): 2,910 s on 16 vCPUs (AMD EPYC).", "ωB97X-D3(BJ) saddle search and vibrations, and single points in four functionals, in PySCF (48 atoms): 11,649 s on 32 vCPUs (AMD EPYC).", "ωB97X-D3(BJ) relaxation of a complex, its vibrations, and single points in four functionals, in PySCF (48 atoms): 9,692 s on 32 vCPUs (AMD EPYC).", "search for a reaction's path, with the learned potential OrbMol-v2 (48 atoms): 1,840 s on 32 vCPUs (AMD EPYC)."]}